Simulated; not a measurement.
{"material": "Pm-3m YMg(100) on P2₁/c HfO₂(10-1)", "family": "metals on semiconductors and insulators", "design": {"substrate": "HfO2", "film": "YMg", "fit": 1}, "method": "One abrupt interface between two stoichiometric slabs in vacuum, at 0 K, with the film strained to the substrate. Indices are on the axes of each space group's standard setting. Each crystal was relaxed beforehand in r²SCAN+rVV10 in VASP. The learned potential PET-MAD ranked its faces and endings, and with D3 chose the arrangement, and but for magnetic metals and some other magnets set the film's thinning and inner displacements and each slab's far face, which DFT holds as they are. r²SCAN+rVV10 in our DFT code (PAW, 480 eV, dipole correction) relaxed up to 6 Å on each side of the interface, and the same atoms of each slab alone, for up to three pairs of endings. The values are those of the pair with the highest work of separation less the cost of its two cuts, which is the potential's less what the bare slabs gain in DFT. Band edges are those of the unstrained bulk crystals in HSE06, plus any spin–orbit shift from r²SCAN in VASP, lined up by the atoms' potentials in each slab's middle, and followed to the interface along any field there.", "check_against_measurements": {"summary": "The barriers were compared with published measurements on 249 pairs, whatever face was measured and with a pair's two barriers related by its measured gap, and were 0.45 eV off for electrons and 0.53 for holes (root mean square), with the largest misses on wide gaps. Their differences between two substrates under one metal beat predicting none, though for electrons only narrowly without the gaps of over 5 eV, but those between two metals on one substrate didn't: they were 0.44 eV off against 0.38, though 70% of those measured at 0.2 eV or more had the right sign. The works were compared with those of 62 pairs, mostly from liquid drops on ceramics or glass and then raised by 28% (the median by which the solid metals' calculated surface energies exceed their liquids' measured surface tensions), and were 0.76 J/m² too high on average, most of all on nitrides, SiC and diamond, and their differences were worse than predicting none (1.04 against 0.54 J/m²). The dipole is unchecked. Where two metals' barriers were calculated to differ by 0.65 eV or more, the measured difference was typically a third of that, so a ranking of metals is the calculation's, and may not hold in real contacts. The 25 electron barriers that were calculated at 0.6 eV or less, with 1.5 eV or more for holes, were 0.5 eV too low on average. About a fifth of the library was added after this comparison: most of its magnets, ordered alloys and semimetals, every crystal of over 24 atoms, and those with Pr, Nd or a noble gas. Eleven electron barriers with those metals, seven of them Cr's, were then 0.77 eV off, or 0.43 without Cr on BN, which was 2.2 eV too low. Three more were stopped unfinished.", "properties": {"electron barrier": {"bar": "missed, with an error in a change of substrate of 0.63 eV, against a bar of 0.40 and 1.31 for predicting no change", "least_change_taken_as_resolved": "0.65 eV"}, "hole barrier": {"bar": "missed, with an error in a change of substrate of 0.80 eV, against a bar of 0.40 and 1.71 for predicting no change", "least_change_taken_as_resolved": "0.8 eV"}}, "failed": {"a barrier's change between two metals on one substrate": "an error of 0.44 eV, against a bar of 0.40 and 0.38 for predicting no change", "work of separation": "an error in a change of 1.04 J/m², against a bar of 0.45 and 0.54 for predicting no change"}}, "known_limit": "Against measurements of liquid metals on crystals with a gap, this method's works of separation did worse than predicting no change. They are those of ideal, clean faces, and can be many times the measured ones, above all on diamond, SiC and nitrides.", "warnings": ["Nothing tests how far the two crystals would react in time, or whether this interface could be grown. Other faces, endings or oxygen contents can give very different values."], "caution": "Some of these results are doubtful; see the notes after them.", "substrate": {"formula": "HfO2", "space_group": "P2_1/c", "lattice_lengths_A": [5.093, 5.17, 5.267], "face": "(10-1)", "cells_in_the_ending": 1, "outer_planes_before_relaxing": "O, HfO at 0.7 Å, HfO at 1.1 Å, O₂ at 1.9 Å (the cut goes through a plane of O₂, and leaves it partly filled, with O)", "on_the_relaxed_bare_face": "each element's outermost atom lies at a depth of 0.0 Å for O and 1.0 Å for Hf", "hse06_gap_eV": 5.67, "r2scan_rvv10_gap_without_spin_orbit_coupling_eV": 4.57, "spin_orbit_coupling_included": true, "bare_ionisation_energy_eV": 7.58, "bare_electron_affinity_eV": 1.92}, "film": {"formula": "YMg", "space_group": "Pm-3m", "lattice_lengths_A": [3.802, 3.802, 3.802], "face": "(100)", "cells_in_the_ending": 1, "outer_planes_before_relaxing": "Y, Mg at 1.9 Å", "on_the_relaxed_bare_face": "each element's outermost atom lies at a depth of 0.0 Å for Y and 1.8 Å for Mg", "note": "The lattice lengths are the unstrained crystal's, and the bare levels the strained film's.", "bare_work_function_eV": 3.02}, "fit": "7 cells of YMg(100) on 3 of HfO₂(10-1), with [021] along [111], in 103.9 Å² and 236 atoms; the film is strained by +4.8% and −2.0% in the plane and −1.2% along its normal", "values": {"electron_barrier_eV": 1.06, "hole_barrier_eV": 4.6, "work_of_separation_J_per_m2": 1.8, "shortest_distance_across_A": 2.14, "interface_dipole_eV": 0.05}, "standard_errors": {}, "definitions": {"electron_barrier_eV": "The substrate's conduction edge less the Fermi level.", "hole_barrier_eV": "The Fermi level less the substrate's valence edge.", "work_of_separation_J_per_m2": "The energy to part the interface into two relaxed slabs, with the film still strained.", "shortest_distance_across_A": "The shortest distance between an atom of the substrate and one of the film.", "interface_dipole_eV": "How far joining raises the film's levels against the substrate's, from where a common vacuum level puts them."}, "search": ["the learned potential PET-MAD, with D3's dispersion, relaxed 32 placings of 2 pairs of endings, and has a work of separation of 1.96 J/m² for this one", "HfO₂ ends, before relaxing and in one cell of its face, in O, HfO at 0.7 Å, HfO at 1.1 Å, O₂ at 1.9 Å (the cut goes through a plane of O₂, and leaves it partly filled, with O)", "YMg ends, before relaxing and in one cell of its face, in Y, Mg at 1.9 Å"], "other_endings": ["in the same DFT with YMg ending in Mg, Y at 1.9 Å, which ranks 0.41 J/m² behind: electron barrier 0.94 eV, hole barrier 4.72 eV, dipole +0.74 eV and work of separation 1.39 J/m², with a bare work function of 3.60 eV for YMg and Mg–O nearest across (its joined cell's furthest atom, of Mg, moved 1.74 Å; less sure, for a rearranged joined cell)"], "bonding": "shortest distance across 2.14 Å (Y–O, the film's atom first); contacts within 1.17 times their covalent radii and 0.7 Å of both atoms' shortest: Y–O 9.6 per nm² at 2.14–2.41 Å, Mg–Hf 1.0 per nm² at 3.44 Å", "structure": {"cell_A": [[5.17, 6.701, 0.0], [-10.341, 6.701, 0.0], [0.0, 0.0, 48.0]], "symbols": "O Hf O O Hf O O Hf O O Hf O O Hf O O Hf O O Hf O O Hf O O Hf O O Hf O O Hf O O Hf O O Hf O O Hf O O Hf O O Hf O O Hf O O Hf O O Hf O O Hf O O Hf O O Hf O O Hf O O Hf O O Hf O O Hf O O Hf O O Hf O O Hf O O Hf O O Hf O O Hf O O Hf O O Hf O O Hf O O Hf O O Hf O O Hf O O Hf O O Hf O O Hf O O Hf O O Hf O O Hf O O Hf O O Hf O O Hf O O Hf O O Hf O O Hf O O Hf O O Hf O O Hf O O Hf O O Hf O O Hf O O Hf O O Hf O O Hf O O Hf O Mg Y Mg Y Mg Y Mg Y Mg Y Mg Y Mg Y Mg Y Mg Y Mg Y Mg Y Mg Y Mg Y Mg Y Mg Y Mg Y Mg Y Mg Y Mg Y Mg Y Mg Y Mg Y Mg Y Mg Y Mg Y Mg Y Mg Y Mg Y", "substrate_atoms": 180, "positions_from_the_learned_potential_A": [[-5.58, 5.87, 6.76], [-0.17, 7.64, 7.7], [-1.22, 9.59, 7.67], [-3.94, 9.25, 7.88], [-5.08, 11.1, 8.08], [-9.37, 6.37, 8.72], [-1.67, 7.42, 8.93], [-2.43, 9.39, 9.37], [-6.49, 4.68, 9.57], [-3.84, 10.91, 9.91], [-7.96, 6.15, 10.12], [-3.46, 8.09, 10.65], [-0.88, 9.22, 10.84], [-5.39, 4.4, 11.49], [-6.41, 6.39, 11.64], [-9.09, 5.92, 11.91], [-4.96, 7.92, 12.01], [-4.32, 9.84, 12.68], [-1.74, 10.94, 12.84], [-7.54, 6.17, 13.48], [-1.33, 8.15, 13.62], [-3.84, 7.67, 13.88], [-2.8, 9.64, 14.02], [-3.43, 11.58, 14.65], [-6.02, 5.98, 14.82], [-0.21, 7.91, 15.45], [-1.25, 9.89, 15.59], [-3.92, 9.41, 15.85], [-4.96, 11.38, 15.99], [-9.49, 6.62, 16.63], [-1.74, 7.72, 16.79], [-2.37, 9.66, 17.42], [-6.5, 4.93, 17.57], [-3.84, 11.15, 17.83], [-7.97, 6.43, 17.97], [-3.43, 8.36, 18.6], [-0.85, 9.46, 18.76], [-5.38, 4.7, 19.4], [-6.42, 6.67, 19.54], [-9.09, 6.19, 19.8], [-4.96, 8.17, 19.94], [-4.32, 10.11, 20.58], [-6.91, 4.5, 20.74], [-7.55, 6.46, 21.33], [-1.34, 8.39, 21.56], [-3.85, 7.93, 21.81], [-2.8, 9.92, 21.9], [-3.44, 11.84, 22.52], [-6.15, 6.3, 22.88], [-0.24, 8.18, 23.37], [-1.26, 10.15, 23.53], [-3.87, 9.67, 23.82], [-4.88, 11.67, 23.9], [-4.21, 6.87, 24.42], [-1.49, 8.09, 25.02], [-2.39, 10.0, 25.38], [-6.5, 5.19, 25.53], [-3.82, 11.49, 25.77], [-7.87, 6.77, 25.86], [-3.35, 8.55, 26.6], [-5.58, 12.57, 6.76], [-5.34, 7.64, 7.7], [-6.39, 9.59, 7.67], [1.23, 2.55, 7.88], [0.09, 4.4, 8.08], [0.97, 6.37, 8.72], [-6.84, 7.42, 8.93], [-7.6, 9.39, 9.37], [-6.49, 11.38, 9.57], [1.33, 4.21, 9.91], [2.38, 6.15, 10.12], [-8.63, 8.09, 10.65], [-6.05, 9.22, 10.84], [-5.39, 11.1, 11.49], [3.93, 6.39, 11.64], [1.25, 5.92, 11.91], [0.21, 1.22, 12.01], [0.85, 3.14, 12.68], [-6.91, 10.94, 12.84], [2.8, 6.17, 13.48], [-6.5, 8.15, 13.62], [-9.01, 7.67, 13.88], [-7.97, 9.64, 14.02], [1.74, 4.88, 14.65], [4.32, 5.98, 14.82], [-5.38, 7.91, 15.45], [-6.42, 9.89, 15.59], [1.25, 2.71, 15.85], [0.21, 4.68, 15.99], [0.85, 6.62, 16.63], [-6.91, 7.72, 16.79], [-7.54, 9.66, 17.42], [-6.5, 11.63, 17.57], [1.33, 4.45, 17.83], [2.37, 6.43, 17.97], [-8.6, 8.36, 18.6], [-6.02, 9.46, 18.76], [-5.38, 11.4, 19.4], [3.92, 6.67, 19.54], [1.25, 6.19, 19.8], [0.21, 1.47, 19.94], [0.85, 3.4, 20.58], [3.43, 4.5, 20.74], [2.79, 6.44, 21.35], [-6.51, 8.4, 21.52], [-9.03, 7.93, 21.81], [2.36, 3.22, 21.89], [1.69, 5.13, 22.58], [4.26, 6.26, 22.83], [-5.35, 8.2, 23.31], [-6.36, 10.13, 23.42], [1.31, 2.93, 23.81], [0.21, 4.93, 23.99], [-9.39, 6.95, 24.53], [-6.41, 8.12, 25.15], [-7.43, 9.98, 25.23], [-6.37, 11.81, 25.45], [1.41, 4.63, 25.79], [2.49, 6.46, 25.58], [-8.23, 8.71, 26.73], [-0.41, 5.87, 6.76], [-0.17, 0.94, 7.7], [-1.22, 2.89, 7.67], [1.23, 9.25, 7.88], [-5.08, 4.4, 8.08], [-4.2, 6.37, 8.72], [3.5, 7.42, 8.93], [-2.43, 2.69, 9.37], [-1.32, 4.68, 9.57], [-3.84, 4.21, 9.91], [-2.79, 6.15, 10.12], [1.71, 8.09, 10.65], [-0.88, 2.51, 10.84], [-0.22, 4.4, 11.49], [-1.24, 6.39, 11.64], [-3.92, 5.92, 11.91], [0.21, 7.92, 12.01], [-4.32, 3.14, 12.68], [-1.74, 4.24, 12.84], [-2.37, 6.17, 13.48], [-1.33, 1.45, 13.62], [1.33, 7.67, 13.88], [-2.8, 2.94, 14.02], [-3.43, 4.88, 14.65], [-0.85, 5.98, 14.82], [-0.21, 1.21, 15.45], [-1.25, 3.19, 15.59], [-3.92, 2.71, 15.85], [-4.96, 4.68, 15.99], [-4.32, 6.62, 16.63], [3.43, 7.72, 16.79], [-2.37, 2.96, 17.42], [-1.33, 4.93, 17.57], [-3.84, 4.45, 17.83], [-2.8, 6.43, 17.97], [1.74, 8.36, 18.6], [-0.85, 2.76, 18.76], [-0.21, 4.7, 19.4], [-1.25, 6.67, 19.54], [-3.92, 6.19, 19.8], [0.21, 8.17, 19.94], [-4.32, 3.4, 20.58], [-1.74, 4.5, 20.74], [-2.38, 6.43, 21.36], [-1.35, 1.7, 21.54], [1.31, 7.92, 21.82], [-2.82, 3.21, 21.88], [-3.5, 5.1, 22.54], [-0.98, 6.25, 22.9], [-0.2, 1.49, 23.35], [-1.22, 3.45, 23.49], [-3.92, 2.95, 23.81], [-5.0, 4.96, 23.92], [0.85, 6.87, 24.56], [-1.68, 1.36, 24.87], [-2.43, 3.3, 25.23], [-1.37, 5.05, 25.61], [-3.91, 4.7, 25.78], [-2.75, 6.64, 25.72], [-2.3, 2.78, 27.15], [-0.05, 5.94, 41.24], [2.16, 7.38, 39.33], [-0.05, 5.94, 37.44], [2.16, 7.38, 35.6], [-0.05, 5.94, 33.72], [2.19, 7.5, 31.98], [0.09, 6.03, 30.18], [2.12, 7.88, 28.4], [-3.74, 6.9, 41.24], [-1.53, 8.34, 39.33], [-3.75, 6.9, 37.44], [-1.53, 8.34, 35.6], [-3.75, 6.9, 33.72], [-1.62, 8.35, 31.85], [-3.79, 6.66, 29.94], [-1.69, 8.4, 28.28], [-7.44, 7.86, 41.24], [-5.22, 9.29, 39.33], [-7.44, 7.86, 37.44], [-5.22, 9.3, 35.6], [-7.44, 7.86, 33.72], [-5.34, 9.2, 31.53], [-7.82, 7.1, 29.23], [-5.35, 8.52, 27.52], [-0.79, 2.11, 41.24], [1.42, 3.55, 39.33], [-0.79, 2.12, 37.44], [1.42, 3.55, 35.6], [-0.79, 2.12, 33.72], [1.47, 3.51, 31.88], [-0.51, 1.95, 30.08], [1.65, 3.79, 28.03], [-4.48, 3.07, 41.24], [-2.27, 4.51, 39.33], [-4.48, 3.07, 37.44], [-2.27, 4.51, 35.6], [-4.48, 3.07, 33.72], [-2.19, 4.46, 31.88], [-4.56, 3.24, 30.2], [-1.9, 4.61, 28.24], [-3.01, 10.73, 41.24], [-5.96, 5.46, 39.33], [-3.01, 10.73, 37.44], [-5.96, 5.47, 35.6], [-3.01, 10.73, 33.72], [-6.06, 5.5, 31.85], [-3.07, 10.77, 29.81], [-5.46, 4.96, 27.54], [3.64, 4.98, 41.24], [-9.66, 6.42, 39.33], [3.64, 4.99, 37.44], [-9.66, 6.42, 35.6], [3.64, 4.99, 33.72], [-9.59, 6.37, 31.93], [3.54, 5.27, 30.2], [-5.26, 11.92, 27.45]], "relaxed_positions_A": [[-5.58, 5.87, 6.76], [-0.17, 7.64, 7.7], [-1.22, 9.59, 7.67], [-3.94, 9.25, 7.88], [-5.08, 11.1, 8.08], [-9.37, 6.37, 8.72], [-1.67, 7.42, 8.93], [-2.43, 9.39, 9.37], [-6.49, 4.68, 9.57], [-3.84, 10.91, 9.91], [-7.96, 6.15, 10.12], [-3.46, 8.09, 10.65], [-0.88, 9.22, 10.84], [-5.39, 4.4, 11.49], [-6.41, 6.39, 11.64], [-9.09, 5.92, 11.91], [-4.96, 7.92, 12.01], [-4.32, 9.84, 12.68], [-1.74, 10.94, 12.84], [-7.54, 6.17, 13.48], [-1.33, 8.15, 13.62], [-3.84, 7.67, 13.88], [-2.8, 9.64, 14.02], [-3.43, 11.58, 14.65], [-6.02, 5.98, 14.82], [-0.21, 7.91, 15.45], [-1.25, 9.89, 15.59], [-3.92, 9.41, 15.85], [-4.96, 11.38, 15.99], [-9.49, 6.62, 16.63], [-1.74, 7.72, 16.79], [-2.37, 9.66, 17.42], [-6.5, 4.93, 17.57], [-3.84, 11.15, 17.83], [-7.97, 6.43, 17.97], [-3.43, 8.36, 18.6], [-0.85, 9.46, 18.76], [-5.38, 4.7, 19.4], [-6.42, 6.67, 19.54], [-9.09, 6.19, 19.8], [-4.96, 8.17, 19.94], [-4.32, 10.11, 20.58], [-6.91, 4.5, 20.74], [-7.54, 6.45, 21.37], [-1.33, 8.41, 21.54], [-3.83, 7.94, 21.78], [-2.79, 9.92, 21.93], [-3.43, 11.85, 22.53], [-6.08, 6.28, 22.8], [-0.23, 8.19, 23.38], [-1.26, 10.18, 23.52], [-3.89, 9.68, 23.78], [-4.9, 11.67, 23.91], [-4.26, 6.89, 24.47], [-1.64, 8.05, 24.82], [-2.37, 10.0, 25.41], [-6.49, 5.2, 25.52], [-3.81, 11.49, 25.72], [-7.88, 6.8, 25.88], [-3.28, 8.55, 26.63], [-5.58, 12.57, 6.76], [-5.34, 7.64, 7.7], [-6.39, 9.59, 7.67], [1.23, 2.55, 7.88], [0.09, 4.4, 8.08], [0.97, 6.37, 8.72], [-6.84, 7.42, 8.93], [-7.6, 9.39, 9.37], [-6.49, 11.38, 9.57], [1.33, 4.21, 9.91], [2.38, 6.15, 10.12], [-8.63, 8.09, 10.65], [-6.05, 9.22, 10.84], [-5.39, 11.1, 11.49], [3.93, 6.39, 11.64], [1.25, 5.92, 11.91], [0.21, 1.22, 12.01], [0.85, 3.14, 12.68], [-6.91, 10.94, 12.84], [2.8, 6.17, 13.48], [-6.5, 8.15, 13.62], [-9.01, 7.67, 13.88], [-7.97, 9.64, 14.02], [1.74, 4.88, 14.65], [4.32, 5.98, 14.82], [-5.38, 7.91, 15.45], [-6.42, 9.89, 15.59], [1.25, 2.71, 15.85], [0.21, 4.68, 15.99], [0.85, 6.62, 16.63], [-6.91, 7.72, 16.79], [-7.54, 9.66, 17.42], [-6.5, 11.63, 17.57], [1.33, 4.45, 17.83], [2.37, 6.43, 17.97], [-8.6, 8.36, 18.6], [-6.02, 9.46, 18.76], [-5.38, 11.4, 19.4], [3.92, 6.67, 19.54], [1.25, 6.19, 19.8], [0.21, 1.47, 19.94], [0.85, 3.4, 20.58], [3.43, 4.5, 20.74], [2.79, 6.43, 21.39], [-6.5, 8.41, 21.51], [-9.01, 7.94, 21.78], [2.36, 3.22, 21.91], [1.72, 5.14, 22.57], [4.31, 6.26, 22.77], [-5.33, 8.19, 23.32], [-6.37, 10.14, 23.43], [1.29, 2.95, 23.77], [0.18, 4.92, 23.98], [-9.41, 6.94, 24.53], [-6.57, 8.07, 24.98], [-7.43, 9.98, 25.26], [-6.4, 11.86, 25.42], [1.4, 4.63, 25.77], [2.39, 6.51, 25.63], [-8.38, 8.72, 26.62], [-0.41, 5.87, 6.76], [-0.17, 0.94, 7.7], [-1.22, 2.89, 7.67], [1.23, 9.25, 7.88], [-5.08, 4.4, 8.08], [-4.2, 6.37, 8.72], [3.5, 7.42, 8.93], [-2.43, 2.69, 9.37], [-1.32, 4.68, 9.57], [-3.84, 4.21, 9.91], [-2.79, 6.15, 10.12], [1.71, 8.09, 10.65], [-0.88, 2.51, 10.84], [-0.22, 4.4, 11.49], [-1.24, 6.39, 11.64], [-3.92, 5.92, 11.91], [0.21, 7.92, 12.01], [-4.32, 3.14, 12.68], [-1.74, 4.24, 12.84], [-2.37, 6.17, 13.48], [-1.33, 1.45, 13.62], [1.33, 7.67, 13.88], [-2.8, 2.94, 14.02], [-3.43, 4.88, 14.65], [-0.85, 5.98, 14.82], [-0.21, 1.21, 15.45], [-1.25, 3.19, 15.59], [-3.92, 2.71, 15.85], [-4.96, 4.68, 15.99], [-4.32, 6.62, 16.63], [3.43, 7.72, 16.79], [-2.37, 2.96, 17.42], [-1.33, 4.93, 17.57], [-3.84, 4.45, 17.83], [-2.8, 6.43, 17.97], [1.74, 8.36, 18.6], [-0.85, 2.76, 18.76], [-0.21, 4.7, 19.4], [-1.25, 6.67, 19.54], [-3.92, 6.19, 19.8], [0.21, 8.17, 19.94], [-4.32, 3.4, 20.58], [-1.74, 4.5, 20.74], [-2.37, 6.42, 21.39], [-1.33, 1.71, 21.52], [1.33, 7.93, 21.79], [-2.81, 3.21, 21.92], [-3.47, 5.13, 22.55], [-0.9, 6.23, 22.77], [-0.21, 1.49, 23.37], [-1.24, 3.42, 23.49], [-3.92, 2.97, 23.78], [-4.98, 4.96, 23.95], [0.8, 6.86, 24.51], [-1.7, 1.32, 24.81], [-2.43, 3.25, 25.32], [-1.38, 5.07, 25.46], [-3.88, 4.72, 25.79], [-2.74, 6.61, 25.75], [-1.93, 2.9, 27.23], [-0.06, 5.99, 41.31], [2.15, 7.43, 39.4], [-0.06, 5.99, 37.51], [2.16, 7.43, 35.67], [-0.06, 5.99, 33.79], [2.17, 7.56, 32.04], [0.17, 6.08, 30.18], [2.16, 8.01, 28.34], [-3.75, 6.95, 41.31], [-1.54, 8.38, 39.4], [-3.75, 6.95, 37.51], [-1.54, 8.39, 35.67], [-3.75, 6.95, 33.79], [-1.62, 8.35, 31.89], [-3.85, 6.72, 30.05], [-1.63, 8.38, 28.29], [-7.45, 7.9, 41.31], [-5.23, 9.34, 39.4], [-7.45, 7.91, 37.51], [-5.23, 9.34, 35.67], [-7.45, 7.91, 33.79], [-5.35, 9.28, 31.58], [-7.73, 7.09, 29.3], [-5.2, 8.57, 27.71], [-0.8, 2.16, 41.31], [1.42, 3.6, 39.4], [-0.8, 2.16, 37.51], [1.42, 3.6, 35.67], [-0.8, 2.16, 33.79], [1.49, 3.57, 31.9], [-0.58, 2.04, 30.21], [1.57, 3.74, 28.01], [-4.49, 3.12, 41.31], [-2.28, 4.56, 39.4], [-4.49, 3.12, 37.51], [-2.28, 4.56, 35.67], [-4.49, 3.12, 33.79], [-2.19, 4.53, 31.96], [-4.56, 3.28, 30.24], [-1.95, 4.68, 28.42], [-3.01, 10.78, 41.31], [-5.97, 5.51, 39.4], [-3.01, 10.78, 37.51], [-5.97, 5.51, 35.67], [-3.02, 10.78, 33.79], [-6.06, 5.53, 31.95], [-3.04, 10.8, 29.85], [-5.44, 4.93, 27.53], [3.63, 5.03, 41.31], [-9.66, 6.47, 39.4], [3.63, 5.03, 37.51], [-9.66, 6.47, 35.67], [3.63, 5.04, 33.79], [-9.61, 6.44, 31.97], [3.51, 5.36, 30.13], [-5.26, 11.86, 27.41]], "largest_force_eV_per_A": 0.039}, "notes_on_the_results": {"warnings": ["HfO₂'s bare levels, and so the dipole, are those of its partly filled plane, and may be far from a real surface's. So may the line-up, where the crystals hardly bond.", "The joined cell has rearranged, moving an atom of O in HfO₂ by 1.9 Å and an atom of Y in YMg by 1.7 Å, and another search could end elsewhere.", "The crystals have begun to react or mix, and the values include that. These atoms have lost at least half of their shortest bonds to their own crystal, and are bonded to the other: 1 O of HfO₂ (from Hf to Y)."]}, "run_times": ["structure search with the learned potential PET-MAD and D3 (236 atoms): 483 s on 16 vCPUs (Intel Xeon).", "r²SCAN+rVV10 potentials and edges of a bulk crystal in our DFT code (12 atoms): 13 s on 16 vCPUs (AMD EPYC).", "HSE06 band edges of a bulk crystal in our DFT code (12 atoms): 9 s on 16 vCPUs (AMD EPYC).", "r²SCAN+rVV10 relaxation of a slab in our DFT code, 5 runs (56 to 236 atoms): 23 to 3,413 s each on 16 vCPUs (AMD EPYC, Intel Xeon).", "r²SCAN+rVV10 single point of a slab in our DFT code, 2 runs (236 atoms): 634 to 909 s each on 60 vCPUs (Intel Xeon).", "r²SCAN+rVV10 single point of a slab in our DFT code, 3 runs (56 to 180 atoms): 46 to 579 s each on 16 vCPUs (Intel Xeon)."]}